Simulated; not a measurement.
{"formula": "TaNb3(PO4)6", "space_group": "R3", "property": "effective masses", "method": {"name": "r²SCAN without spin–orbit coupling or phonons, as the bare bands' conductivity masses, averaged over each edge's carriers at 300 K", "program": "The DFT code and BoltzTraP2 26.3.1", "known_error": "We have no test on magnets or on bands as narrow as its electrons' and holes', whose masses depend strongly on the functional, and whose real carriers often hop as small polarons."}, "notes": ["A carrier's mass is the harmonic mean over directions.", "The distance to the next band is the least at one k-point, among the states within 0.1 eV of the edge.", "A density-of-states mass is that of one band with both spins which would hold as many carriers.", "Spin–orbit coupling on its heavy atoms can change the masses markedly.", "The moments are held in their order, which a real crystal may have lost at 300 K. Another order, even of nearly the same energy, can halve or double a heavy mass.", "Coordinates of k are in the reciprocal axes of the conventional cell.", "The remaining notes are on the crystal's structure and ground state.", "r²SCAN can choose the wrong magnetic order, or give one to a crystal that really has none."], "caution": "Some of these results are doubtful; see the notes after them.", "structure": {"cell": {"a": 8.785, "c": 21.978}, "sites": [["Ta", "3a", 0, 0, -0.0007], ["Nb", "3a", 0, 0, 0.2169], ["Nb", "3a", 0, 0, 0.4982], ["Nb", "3a", 0, 0, 0.7158], ["P", "9b", -0.0011, 0.2838, 0.1084], ["P", "9b", 0.0038, 0.7177, 0.6067], ["O", "9b", 0.0235, 0.1972, 0.7659], ["O", "9b", 0.0184, 0.19, 0.0522], ["O", "9b", 0.0311, 0.8264, 0.2675], ["O", "9b", 0.0364, 0.8306, 0.5503], ["O", "9b", 0.1573, 0.6821, 0.3299], ["O", "9b", 0.1645, 0.6931, 0.6159], ["O", "9b", 0.1651, 0.4626, 0.1135], ["O", "9b", 0.16, 0.4612, 0.8318]], "relaxed_in": "r²SCAN", "starting_structure": "a guess, made by putting other elements into another crystal's structure, and relaxing or resizing it with learned potentials"}, "values": {"electron_mass_mₑ": 16, "electron_masses_by_direction_mₑ": {"in the ab plane": 18, "along c": 12}, "electron_density_of_states_mass_mₑ": 10, "effective_density_of_conduction_states_at_300_K_per_cm3": 8.5e+20, "conduction_bottom_at": "near k = (0.33, 0.06, 0.44)", "distance_to_the_next_conduction_band_of_its_spin_eV": 0.0, "distance_to_the_conduction_bottom_of_the_other_spin_eV": 0.31, "hole_mass_mₑ": 18, "hole_masses_by_direction_mₑ": {"in the ab plane": 26, "along c": 11}, "hole_density_of_states_mass_mₑ": 7.2, "effective_density_of_valence_states_at_300_K_per_cm3": 4.8e+20, "valence_top_at": "near k = (0, 0, 0.5)", "distance_to_the_next_valence_band_of_its_spin_eV": 0.01, "distance_to_the_valence_top_of_the_other_spin_eV": "over 3"}, "ground_state": {"method": "r²SCAN", "program": "dft", "energy_above_hull_meV_per_atom": 0, "magnetic_order": "ferromagnetic"}, "notes_on_the_results": {"notes": ["Holes, whose edge lies at a point near k = (0, 0, 0.5): 25.5 mₑ in the ab plane and 10.9 along c, with a harmonic mean of 17.6. Their density-of-states mass, that of one band with both spins which would hold as many carriers as all their valleys do, is 7.15 mₑ. At the edge's own wavevector, the next band of its spin lies 0.18 eV lower. Among the states within 0.1 eV of the edge, that vertical distance falls to about 0.01 eV. The other spin's edge lies about 3.60 eV lower.", "HSE06 puts the conduction bottom at Γ, so the electrons' masses may differ from these.", "HSE06 puts the valence top at Γ, so the holes' masses may differ from these.", "The gap of these bands, 0.20 eV, is well under HSE06's, 0.78, but HSE06 can overstate the gaps of such compounds, so either may be the nearer.", "The real crystal may be a metal, without these band edges.", "The remaining notes are on the crystal's structure and ground state.", "Without a U, the gap in r²SCAN of a compound with moments on an open d shell can be several times too narrow."]}, "run_times": {"this_property": ["r²SCAN single point with band energies, 6 runs (34 atoms, 98 k-points, spin-polarised): from 43 s (bands at 2 k-points) to 4.6 min (bands at 320 k-points) on 16 vCPUs (AMD EPYC), summing to 15 min.", "BoltzTraP2, band interpolation and Boltzmann transport (34 atoms, 9 bands, 222 irreducible k-points): 6 s on 4 vCPUs (AMD EPYC).", "Together these used 4.1 vCPU-hours."]}}